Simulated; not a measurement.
{"series": "Adsorption of NHx on fluorinated monoclinic ZrO₂(-111), with 18.0 F per nm²", "what_changes": "the number of H", "about": "These values are gathered from the members' own records, and the series may have further members that aren't given here. A pair of members is compared in the methods that have both. The methods disagree on it if two put it in opposite orders, each by more than any stated margin, and it's otherwise too close to tell if one is within that margin. Signs are counted likewise. A percentage is null where the mean size is within the margin. Agreement between methods doesn't show that they're right.", "quantities": [{"quantity": "adsorption energy, in eV", "methods_and_checks": ["Plane-wave PAW DFT, with one adsorbate in a periodic slab's cell. A learned potential proposed the poses, r²SCAN+rVV10 relaxed the best, and the other functionals took its lowest structure, which they relaxed again on metals and left as it was elsewhere, so another form may be lower in them. Each value is for the lowest structure found in which the adsorbate stays whole, counted from the clean slab and the free adsorbate, and is negative for binding. A member that reacted in every start, or in effect in its lowest structure, is missing. Reactions weren't searched for and no barrier was calculated, so a member with no remark on a lower product may be only metastable too. Members can also differ in their cell, as each one's coverage shows, and unlike surfaces in their slab's thickness and in how fully they're ended."], "members": [{"member": "N", "note": "0.8 per nm²; N bonded to the surface's Zr at 2.17 Å, with 3 Zr–O and 1 Zr–F bonds of the slab opened, reaching below the outermost atoms; counted from a metastable form of the clean slab; its class is unchecked against measurements; its own record has a doubt", "r²SCAN+rVV10": -0.72, "rev-vdW-DF2": -1.17, "RPBE-D3": -1.15, "HSE06-D3": -0.69, "ωB97M-V": -0.53}, {"member": "NH2", "note": "0.8 per nm²; N bonded to the surface's Zr at 2.38 Å; counted from a metastable form of the clean slab; its class is unchecked against measurements", "r²SCAN+rVV10": -1.11, "rev-vdW-DF2": -0.98, "RPBE-D3": -0.75, "HSE06-D3": -1.06, "ωB97M-V": -1.11}, {"member": "NH3", "note": "0.8 per nm²; N bonded to the surface's Zr at 2.39 Å, hydrogen-bonded, with 1 Zr–F bond of the slab opened; counted from a metastable form of the clean slab; its class is unchecked against measurements", "r²SCAN+rVV10": -1.35, "rev-vdW-DF2": -1.2, "RPBE-D3": -1.07, "HSE06-D3": -1.39, "ωB97M-V": -1.37}], "agreement": {"margin": 0.05, "all methods": {"on_each_member's_sign": {"agree": 3, "disagree": 0}, "on_each_pair's_order": {"agree": 1, "disagree": 2}}, "rev-vdW-DF2 against r²SCAN+rVV10": {"on_each_member's_sign": {"agree": 3, "disagree": 0}, "on_each_pair's_order": {"agree": 1, "disagree": 1, "too_close_to_tell": 1}, "mean_difference": -0.0567, "mean_absolute_difference_as_percent_of_the_mean_size": 23.0, "mean_absolute_difference_in_changes_between_members_as_percent_of_their_mean_size": 95.2}, "RPBE-D3 against r²SCAN+rVV10": {"on_each_member's_sign": {"agree": 3, "disagree": 0}, "on_each_pair's_order": {"agree": 1, "disagree": 2}, "mean_difference": 0.07, "mean_absolute_difference_as_percent_of_the_mean_size": 33.6, "mean_absolute_difference_in_changes_between_members_as_percent_of_their_mean_size": 125.4}, "HSE06-D3 against r²SCAN+rVV10": {"on_each_member's_sign": {"agree": 3, "disagree": 0}, "on_each_pair's_order": {"agree": 3, "disagree": 0}, "mean_difference": 0.0133, "mean_absolute_difference_as_percent_of_the_mean_size": 3.8, "mean_absolute_difference_in_changes_between_members_as_percent_of_their_mean_size": 14.3}, "ωB97M-V against r²SCAN+rVV10": {"on_each_member's_sign": {"agree": 3, "disagree": 0}, "on_each_pair's_order": {"agree": 3, "disagree": 0}, "mean_difference": 0.0567, "mean_absolute_difference_as_percent_of_the_mean_size": 6.6, "mean_absolute_difference_in_changes_between_members_as_percent_of_their_mean_size": 33.3}}}]}